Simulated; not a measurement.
{"series": "Local modes of Si_Y–O_i in bixbyite Y₂O₃, by charge", "what_changes": "the charge", "about": "These values are gathered from the members' own records, and the series may have further members that aren't given here. A pair of members is compared in the methods that have both. The methods disagree on it if two put it in opposite orders, each by more than any stated margin, and it's otherwise too close to tell if one is within that margin. Signs are counted likewise. A percentage is null where the mean size is within the margin. Agreement between methods doesn't show that they're right.", "quantities": [{"quantity": "the harmonic wavenumber of the highest local vibrational mode of the defect's light atoms and their neighbours, in cm⁻¹", "methods_and_checks": ["Plane-wave PAW DFT in VASP, by finite displacements, in cells of 64 to 224 sites. Each method relaxes the defect itself, on one fixed lattice. A mode counts as local only outside the host's phonon bands, so a defect with none may still vibrate faster than one whose mode lies in a gap between them. Another method's value is for the mode that is highest in r²SCAN, though it may not be that method's own highest. It's r²SCAN's value times their ratio, which may be from a smaller cell or fewer k-points. A small v is a vacancy. For modes of heavier atoms, r²SCAN passed a check against 45 measured lines in semiconductors, with none in an oxide. It found no mode for one. Its harmonic values of the rest were 2.0% off on average and 9% at worst, and its changes between defects in one host were 8% off, with the right sign in 269 of the 270 that were over 3%. HSE06 was about 2% off, and PBEsol and RPBE 3 to 4% too low."], "members": [{"member": "-1", "note": "In r²SCAN it lies 51% above the host's phonon bands. The light atom with the largest share is O (68%), which is nearest to Si at 1.63 Å and Y at 2.27 Å.", "r²SCAN": 933.0, "HSE06": 942.0, "PBEsol": 904.0, "RPBE": 905.0}, {"member": "+1", "note": "In r²SCAN it lies 53% above the host's phonon bands. The light atom with the largest share is O (49%), which is nearest to O at 1.47 Å and Si at 1.75 Å.", "r²SCAN": 946.0, "HSE06": 1041.0, "PBEsol": 923.0, "RPBE": 900.0}], "agreement": {"margin": 10.0, "all methods": {"on_each_member's_sign": {"agree": 2, "disagree": 0}, "on_each_pair's_order": {"agree": 0, "disagree": 0, "too_close_to_tell": 1}}, "HSE06 against r²SCAN": {"on_each_member's_sign": {"agree": 2, "disagree": 0}, "on_each_pair's_order": {"agree": 1, "disagree": 0}, "mean_difference": 52.0, "mean_absolute_difference_as_percent_of_the_mean_size": 5.5, "mean_absolute_difference_in_changes_between_members_as_percent_of_their_mean_size": 661.5}, "PBEsol against r²SCAN": {"on_each_member's_sign": {"agree": 2, "disagree": 0}, "on_each_pair's_order": {"agree": 1, "disagree": 0}, "mean_difference": -26.0, "mean_absolute_difference_as_percent_of_the_mean_size": 2.8, "mean_absolute_difference_in_changes_between_members_as_percent_of_their_mean_size": 46.2}, "RPBE against r²SCAN": {"on_each_member's_sign": {"agree": 2, "disagree": 0}, "on_each_pair's_order": {"agree": 0, "disagree": 0, "too_close_to_tell": 1}, "mean_difference": -37.0, "mean_absolute_difference_as_percent_of_the_mean_size": 3.9, "mean_absolute_difference_in_changes_between_members_as_percent_of_their_mean_size": 138.5}}}]}